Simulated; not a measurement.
{"formula": "LiCaRhF6", "space_group": "P-31c", "property": "Bader charges", "method": {"name": "r²SCAN, with Bader's analysis of the density", "program": "our DFT code", "known_error": "In our tests on over 100 crystals, our DFT code's and VASP's mean charges of an element differed by 0.01 e in the median, and by about 0.3 e at most, in perchlorates, where our DFT code's match a calculation with all the electrons."}, "notes": ["A Bader charge is not an oxidation state: in a salt it's usually smaller, and in an alloy it also counts how the atoms share the space.", "Our own script averages the atoms' charges, and gives any maximum of the density on a bond between two like atoms of a non-metal or metalloid to those atoms.", "The remaining notes are on the crystal's structure and ground state.", "In our tests on compounds of Rh, Ir, Pd, Pt or Au with oxygen or a halogen, the gap in r²SCAN was typically 30 to 50% narrower than HSE06's, which may itself be too wide."], "values": {"mean_charges_e": {"Li": 0.92, "Ca": 1.71, "Rh": 1.67, "F": -0.72}, "mean_basin_volumes_Å3": {"Li": 2.9, "Ca": 12.0, "Rh": 11.9, "F": 14.4}}, "structure": {"cell": {"a": 5.14, "c": 9.891}, "sites": [["Li", "2c", "1/3", "2/3", 0.25], ["Ca", "2b", 0, 0, 0], ["Rh", "2d", "2/3", "1/3", 0.25], ["F", "12i", 0.0054, 0.3539, 0.6387]], "relaxed_in": "r²SCAN", "starting_structure": "a guess, made by putting other elements into another crystal's structure, and relaxing or resizing it with learned potentials"}, "ground_state": {"method": "r²SCAN", "program": "our DFT code", "energy_above_hull_meV_per_atom": 0, "magnetic_order": "none"}, "run_times": {"this_property": ["Our DFT code, r²SCAN single point with Bader charges (18 atoms, 256 k-points): 37 s on 4 vCPUs (Intel Xeon)."]}}